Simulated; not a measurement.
{"formula": "TeS2", "space_group": "C2", "property": "Bader charges", "method": {"name": "r²SCAN+rVV10, with Bader's analysis of the density", "program": "our DFT code", "known_error": "In our tests on over 100 crystals, our DFT code's and VASP's mean charges of an element differed by 0.01 e in the median, and by about 0.3 e at most, in perchlorates, where our DFT code's match a calculation with all the electrons."}, "notes": ["A Bader charge is not an oxidation state: in a salt it's usually smaller, and in an alloy it also counts how the atoms share the space.", "Our own script averages the atoms' charges, and gives any maximum of the density on a bond between two like atoms of a non-metal or metalloid to those atoms.", "The values leave out spin–orbit coupling.", "The remaining notes are on the crystal's structure and ground state.", "The gap in r²SCAN+rVV10 is typically 20 to 30% too narrow, by our tests."], "structure": {"cell": {"a": 7.885, "b": 4.171, "c": 4.919, "beta": 89.94}, "sites": [["Te", "2a", 0, 0, 0], ["S", "4c", 0.097, 0.6262, 0.6438]], "relaxed_in": "r²SCAN+rVV10", "starting_structure": "a guess, made by putting other elements into another crystal's structure, and relaxing or resizing it with learned potentials"}, "values": {"mean_charges_e": {"Te": 0.6, "S": -0.3}, "mean_basin_volumes_Å3": {"Te": 31.8, "S": 24.5}}, "ground_state": {"method": "r²SCAN+rVV10", "program": "our DFT code", "energy_above_hull_meV_per_atom": 52, "magnetic_order": "none"}, "run_times": {"this_property": ["Our DFT code, r²SCAN+rVV10 single point with Bader charges (3 atoms, 486 k-points): 11 s on 4 vCPUs (AMD EPYC)."]}}